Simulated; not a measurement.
{"material": "amorphous Sb₂₁Se₇₉", "family": "chalcogenide glasses", "design": {"Ge": 0, "As": 0, "Sb": 21, "Si": 0, "Ga": 0, "chalcogens": {"Se": 100}}, "nominal_atomic_percent": {"Sb": 21, "Se": 79.0}, "method": "One small cell of this glass. Two learned potentials were used, both NEPs fitted to r²SCAN-D3. The second is the first, fitted further with 1,739 structures of Sb with S, Se or Te. The second quenched this cell from the melt, at the density of its own larger glasses. The first's quench, which is also among the runs, only gave the glass's own record its density. r²SCAN-D3 in the DFT code relaxed the atoms without spin, with the volume held, and HSE06 was run on the result. A gap lies between a cell's highest filled and lowest empty levels at Γ. The gap without tail states leaves about four orbitals per hundred atoms out of each band. The formation energy is from the elements' crystals, with no correction. The quench is many orders of magnitude faster than any real melt's, and the glass has no hydrogen or pores, so a deposited film may be denser or lighter. This composition may crystallise or unmix when it is really melted. The potentials' structures are approximate, which can leave the gaps a little too narrow, and the second's haven't been compared with measurements. No glass with Sb and without Ge was compared with measurements.", "check_against_measurements": "None of these values has been checked against measurements.", "atoms_in_the_cell": {"Sb": 16, "Se": 62}, "shows_crystalline_order": false, "formation_energy_ev_per_atom": -0.043, "r2scan_gap_ev": null, "r2scan_gap_without_tail_states_ev": 1.544, "hse06_gap_ev": null, "hse06_gap_without_tail_states_ev": 2.072, "relaxation": {"converged": true, "largest_force_left_ev_per_angstrom": 0.046}, "structure_from_the_learned_potential": {"cubic_cell_side_angstrom": 13.495, "positions_angstrom": {"Sb": [[10.638, 2.415, 5.548], [8.936, 10.434, 12.02], [9.221, 9.194, 8.685], [6.169, 10.14, 0.986], [8.148, 3.773, 2.063], [4.688, 5.367, 3.306], [9.961, 4.899, 9.947], [13.173, 2.341, 11.68], [8.219, 1.321, 9.244], [1.914, 3.486, 4.576], [4.091, 12.203, 10.926], [0.372, 8.302, 1.846], [4.803, 3.45, 8.65], [9.413, 6.685, 3.9], [12.091, 11.559, 3.249], [0.983, 4.883, 8.793]], "Se": [[0.963, 4.732, 11.755], [6.924, 8.82, 12.411], [11.765, 12.67, 10.499], [8.488, 4.121, 12.008], [5.967, 11.547, 6.101], [9.573, 11.827, 2.567], [7.247, 1.269, 4.959], [11.733, 5.507, 4.372], [7.122, 6.478, 7.121], [12.2, 7.886, 7.287], [7.236, 7.511, 9.224], [1.907, 0.229, 0.491], [5.688, 0.934, 8.762], [10.885, 12.332, 8.279], [3.092, 10.495, 12.756], [12.976, 11.677, 0.776], [10.828, 1.332, 3.139], [5.744, 4.274, 1.217], [2.397, 2.563, 8.331], [2.574, 8.43, 11.752], [7.667, 9.934, 5.866], [1.296, 5.757, 5.933], [11.321, 5.736, 6.734], [6.384, 12.723, 4.139], [12.641, 12.648, 6.755], [3.824, 6.949, 13.114], [12.279, 9.013, 3.766], [12.419, 9.515, 0.027], [5.278, 5.981, 11.533], [4.497, 3.309, 4.894], [3.866, 1.451, 0.005], [11.331, 2.92, 13.456], [4.572, 10.469, 9.0], [8.053, 1.849, 11.835], [12.907, 1.456, 6.531], [3.298, 6.246, 8.866], [1.446, 0.624, 2.785], [5.578, 0.542, 1.351], [13.174, 7.399, 9.328], [7.99, 4.568, 4.558], [2.912, 10.764, 2.904], [2.448, 9.652, 8.479], [8.329, 3.726, 8.256], [2.282, 4.858, 2.409], [10.44, 8.605, 10.915], [0.214, 11.418, 10.438], [8.603, 9.743, 2.117], [6.694, 12.509, 13.412], [9.118, 0.352, 6.111], [4.511, 3.793, 11.269], [12.464, 2.597, 1.988], [3.083, 12.891, 3.931], [6.261, 8.07, 5.59], [7.862, 11.165, 9.753], [12.758, 6.294, 12.347], [11.69, 2.962, 9.616], [12.681, 6.066, 1.226], [1.778, 13.137, 10.005], [1.898, 10.696, 6.442], [3.404, 6.612, 6.547], [9.082, 6.123, 1.414], [2.882, 9.327, 4.765]]}}, "structure_relaxed_by_dft": {"cubic_cell_side_angstrom": 13.495, "positions_angstrom": {"Sb": [[10.885, 2.46, 5.203], [8.92, 9.864, 12.342], [9.316, 8.129, 9.109], [6.152, 10.397, 1.456], [8.099, 3.819, 1.672], [4.778, 5.331, 3.508], [9.727, 4.603, 9.655], [13.278, 2.484, 11.37], [7.723, 0.941, 8.887], [1.75, 3.963, 4.723], [4.261, 11.776, 11.289], [0.183, 8.549, 1.329], [4.59, 3.756, 8.859], [9.48, 6.477, 3.784], [11.854, 11.537, 3.232], [0.881, 5.2, 8.695]], "Se": [[0.966, 5.01, 11.465], [6.412, 9.17, 12.71], [12.175, 12.77, 10.699], [8.279, 3.704, 11.602], [6.5, 11.188, 6.904], [9.247, 11.628, 3.301], [7.329, 0.987, 5.275], [12.003, 5.349, 4.04], [7.222, 6.133, 6.823], [12.053, 8.295, 6.639], [6.717, 6.963, 8.928], [2.017, 0.129, 0.289], [5.152, 1.153, 8.977], [11.048, 12.712, 8.538], [2.807, 10.507, 13.11], [12.505, 11.915, 0.68], [11.028, 1.46, 2.769], [5.525, 3.966, 1.486], [2.125, 2.918, 8.432], [2.358, 8.359, 12.277], [8.185, 9.69, 6.248], [1.593, 6.369, 5.954], [11.536, 5.941, 6.3], [6.144, 12.471, 4.95], [12.591, 12.714, 6.838], [3.78, 6.862, 13.419], [11.926, 8.953, 3.258], [12.229, 9.842, 13.117], [5.406, 6.082, 11.917], [4.221, 3.376, 5.149], [3.973, 1.32, 13.251], [11.402, 3.08, 13.062], [4.625, 9.756, 9.691], [8.549, 1.397, 11.329], [13.172, 1.403, 6.097], [3.123, 6.484, 9.19], [1.389, 0.883, 2.465], [5.748, 0.762, 1.215], [12.258, 8.193, 8.954], [8.198, 4.214, 4.277], [2.051, 11.043, 3.548], [2.583, 9.712, 8.535], [8.391, 3.272, 7.888], [2.357, 5.162, 2.506], [9.534, 7.431, 11.657], [0.503, 11.403, 10.147], [8.563, 9.615, 2.209], [6.981, 12.532, 0.243], [9.571, 0.192, 5.555], [4.601, 3.906, 11.488], [12.556, 2.884, 1.616], [2.935, 13.266, 3.762], [6.895, 7.956, 5.286], [8.589, 10.538, 9.833], [12.483, 6.396, 11.831], [11.751, 2.944, 9.325], [12.529, 6.278, 0.665], [2.278, 12.971, 10.028], [2.871, 11.427, 7.001], [3.69, 6.723, 6.869], [8.681, 6.315, 1.335], [3.561, 10.175, 5.07]]}}, "notes_on_the_results": {"why_null": "Values of r2scan_gap_ev and hse06_gap_ev that aren't known to be sound are left out."}, "run_times": ["the first learned potential's quench at 0.5 K/ps in LAMMPS, 4 melts to a run, 4 runs (400 atoms): 5,734 to 6,697 s each on 4 vCPUs (AMD EPYC).", "the second learned potential's quench at 0.5 K/ps in LAMMPS, 16 melts to a run: 6,001 s on 16 vCPUs (AMD EPYC).", "the second learned potential's quench of small cells in LAMMPS, 6 cells to a run: 129 s on 8 vCPUs (AMD EPYC).", "r²SCAN-D3 relaxation of the atoms in the DFT code, 6 cells to a run: 391 s on 16 vCPUs (AMD EPYC).", "HSE06 single point, 6 cells to a run: 389 s on 16 vCPUs (Intel Xeon).", "r²SCAN-D3 single point, 6 cells to a run: 84 s on 16 vCPUs (Intel Xeon)."]}